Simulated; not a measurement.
{"series": "Thermal ALD from Mo(CO)6 and O2", "what_changes": "the film or its face", "about": "These values are gathered from the members' own records, and the series may have further members that aren't given here. A pair of members is compared in the methods that have both. The methods disagree on it if two put it in opposite orders, each by more than any stated margin, and it's otherwise too close to tell if one is within that margin. Signs are counted likewise. A percentage is null where the mean size is within the margin. Agreement between methods doesn't show that they're right.", "quantities": [{"quantity": "the lowest temperature at which the precursor by itself goes on depositing its metal, or a carbide, nitride, oxide or phosphide of it, in K", "methods_and_checks": ["Our own mean-field simulations of thermal ALD on one face of the film, every 25 °C from 50 to 650 °C, with rate constants from plane-wave DFT: rev-vdW-DF2's structures and vibrations, and each functional's single points. Doses are 10 Pa of the precursor for 2 s and 100 Pa of each co-reactant for 10 s. optB88-vdW is close kin to rev-vdW-DF2, and RPBE has no dispersion, which can give a molecule a false barrier to landing. The model has only the film's own surface and buries free carbon only where a quantity says so, so it can miss the decomposition that ends a real window. It assumes that by-products never return, so that an uphill cycle can run, that a dose of Si or B limits itself, and that just one layer of a compound film can react in a cycle, and mixes freely. It also assumes that H and a co-reactant's own species don't crowd the precursor's, though in DFT's layers they do. Many windows rest on that, so a note gives rev-vdW-DF2's value with shared crowding where it differs. Each cycle has its own list of steps, whose choice can change a carbon-bearing precursor's growth hundreds of times, and decide whether there is any. A full layer can jam, since a step's products need their whole size in it, which can give a false lack of growth. Growth can be very sensitive to those sizes: making one residue 7% smaller cut one cycle's a hundredfold, and giving fragments that differ only in H their own sizes, in place of one, moved some onsets by over 200 K, in several functionals alike. Growth counts as the film's where it's near its composition, the precursor doesn't go on depositing with its residues, and no one foreign solid stays favoured, with over one atom a nm² of its foreign elements on the face, through all the doses (in unlimited growth, the precursor's) of the last cycle, or of most of the last ones where they swing. One usually is after some dose, so a real film may be impure. Growth doesn't count as self-limited where a longer dose of the precursor, or of a co-reactant with Al or Zn, was found to raise the deposit steeply, to several layers. All four functionals put every checked deposition from a halide, a carbonyl or RuO4 too far uphill, by about half of its enthalpy's mean size, so a lack of growth, or etching, may be false even where they agree. This model missed our pass mark against published processes (70% of each outcome right, and temperatures within 50 K, better than guessing their median and 75% in order). So did an earlier version, whose cases guided its changes. It ran at its own doses, on flat faces, and is fitted to no case, but wasn't built blind to any. Growth counted, self-limited or not, at any temperature that the paper tried, unless one foreign solid stayed favoured. The figures are rev-vdW-DF2's. Its new cases are too few for a pass. Of 6 processes that grew the metal, it grew it in 3, but all of those are just old cases with one more dose. In 6 that grew an oxide or a nitride, it grew no metal, but nothing else either. For 7 precursors, its temperatures of decomposition were a mean 219 K from the published ones (42% of the absolute temperature; +162 K with its sign), or 120 K (23%; +40 K) if their carbon can become graphite, against 85 K for guessing their median. Many of the published ones are only upper bounds, and one is disputed. On the old cases, which are no test of the changes, it grew the metal in 19 of the 24 that did (RPBE in 4, and rev-vdW-DF2 in 2 if every adsorbate crowds every other), and wrongly in 3 of the 11 that didn't. It was off by 78 K (16%; +58 K) in 18 lowest reported temperatures of growth, against 47 K for guessing, and by 267 K (50%; +255 K) in 8 of decomposition, or 126 K (24%; +37 K) with graphite, against 86 K. Temperatures outside 50 to 650 °C count as those ends, and without graphite 9 of the 15 precursors didn't decompose below 650 °C. Most of the processes that grew the metal burn the ligands of Ru, Rh or Ir, and none confirms the model's growth from a chloride, or of a silicide or an aluminide. The model also missed our pass mark on published processes for Co, Cu, Ni, Pt, W and four nitrides, with no silicide or aluminide among them. They were listed beforehand, but the model was then changed after runs on closely related cycles, and a few weren't calculated. In rev-vdW-DF2 it grew the metal in 13 of 15 that did (7 if every adsorbate crowds every other, and 4 in RPBE), though two of those were only a Cu precursor's own decomposition. The count stayed at 13 until more of nitrogen's steps were added, which made it 14, but that came after these results had been seen, so the gain is no test. It grew the metal in just 2 of 12 more that had been set aside as poorer tests. It grew a conducting nitride in 2 of 10 that did, and only from 450 °C. Of 28 that gave an oxide, another nitride or nothing, it wrongly grew the conductor in 11 (4 with that crowding), and nothing in 14. With O₂ or O₃ as the only co-reactant, all 12 processes of Co, Cu, Ni and W really gave oxides, but it gave the metal in 7. It was off by a mean 122 K (23% of the absolute temperature; +89 K with its sign) in 11 lowest reported temperatures of growth, most of all on the nitrides, against 79 K for guessing their median. In 11 temperatures of decomposition, many only bounds and none on Cu or Ni, it was off by 264 K (51%; +264 K), or 135 K (26%; +84 K) with graphite, against 66 K. Those figures count as 650 °C the 2 that didn't grow below that, and the 7 that didn't decompose (1 with graphite)."], "members": [{"member": "Mo(110)", "note": "Perhaps lower in RPBE. The precursor's carbon has no sink in the model's main runs, so any that stays shuts the face, and limits the growth by assumption. A lack of deposition by the precursor alone, or a window's upper end, is therefore no sign that it's stable. In the other limit, if its carbon can also become graphite with no barrier, which may be too easy, the precursor alone first goes on depositing at 125 °C in rev-vdW-DF2. Only bare C atoms and chains become graphite, so any other fragments can jam the face, and delay that by over 100 K. Near or below the simulated amounts of O*, DFT's layers rebuild the face or react, so their saturation is unsure, and a real face may go on reacting.", "rev-vdW-DF2": 398.0, "r²SCAN+rVV10": 423.0, "optB88-vdW": 398.0, "RPBE": 323.0}, {"member": "Mo(111)", "note": "At 175 to 200 °C in RPBE the deposit rises in step with the precursor's dose, though the precursor alone deposits almost nothing. That run has only the shared steps, and may crowd the precursor's own O, N or Si differently, so either result may be false. The precursor's carbon has no sink in the model's main runs, so any that stays shuts the face, and limits the growth by assumption. A lack of deposition by the precursor alone, or a window's upper end, is therefore no sign that it's stable. In the other limit, if its carbon can also become graphite with no barrier, which may be too easy, the precursor alone first goes on depositing at 100 °C in rev-vdW-DF2. Only bare C atoms and chains become graphite, so any other fragments can jam the face, and delay that by over 100 K. In r²SCAN+rVV10 the equations couldn't be integrated at some temperatures up to 400 °C, which count as giving no growth. Near or below the simulated amounts of O*, DFT's layers rebuild the face or react, so their saturation is unsure, and a real face may go on reacting.", "rev-vdW-DF2": 373.0, "r²SCAN+rVV10": 373.0, "optB88-vdW": 373.0, "RPBE": 498.0}, {"member": "Mo(321)", "note": "Perhaps lower in RPBE. In the model all sites are alike, and each fragment and top has the best place that was found, so on this face every site can act as the step's edge, and the terraces have no paths of their own. The precursor's carbon has no sink in the model's main runs, so any that stays shuts the face, and limits the growth by assumption. A lack of deposition by the precursor alone, or a window's upper end, is therefore no sign that it's stable. In the other limit, if its carbon can also become graphite with no barrier, which may be too easy, the precursor alone first goes on depositing at 100 °C in rev-vdW-DF2. Only bare C atoms and chains become graphite, so any other fragments can jam the face, and delay that by over 100 K. Near or below the simulated amounts of C* and O*, DFT's layers rebuild the face or react, so their saturation is unsure, and a real face may go on reacting.", "rev-vdW-DF2": 373.0, "r²SCAN+rVV10": 423.0, "optB88-vdW": 373.0, "RPBE": 323.0}], "agreement": {"margin": 25.0, "all methods but RPBE": {"on_each_member's_sign": {"agree": 3, "disagree": 0}, "on_each_pair's_order": {"agree": 0, "disagree": 0, "too_close_to_tell": 3}}, "all methods": {"on_each_member's_sign": {"agree": 3, "disagree": 0}, "on_each_pair's_order": {"agree": 0, "disagree": 2, "too_close_to_tell": 1}}, "r²SCAN+rVV10 against rev-vdW-DF2": {"on_each_member's_sign": {"agree": 3, "disagree": 0}, "on_each_pair's_order": {"agree": 0, "disagree": 0, "too_close_to_tell": 3}, "mean_difference": 25.0, "mean_absolute_difference_as_percent_of_the_mean_size": 6.6, "mean_absolute_difference_in_changes_between_members_as_percent_of_their_mean_size": null}, "optB88-vdW against rev-vdW-DF2": {"on_each_member's_sign": {"agree": 3, "disagree": 0}, "on_each_pair's_order": {"agree": 0, "disagree": 0, "too_close_to_tell": 3}, "mean_difference": 0.0, "mean_absolute_difference_as_percent_of_the_mean_size": 0.0, "mean_absolute_difference_in_changes_between_members_as_percent_of_their_mean_size": null}, "RPBE against rev-vdW-DF2": {"on_each_member's_sign": {"agree": 3, "disagree": 0}, "on_each_pair's_order": {"agree": 0, "disagree": 0, "too_close_to_tell": 3}, "mean_difference": 0.0, "mean_absolute_difference_as_percent_of_the_mean_size": 21.9, "mean_absolute_difference_in_changes_between_members_as_percent_of_their_mean_size": null}}}, {"quantity": "the lowest temperature at which one dose of the precursor by itself leaves a C atom a nm² in broken ligands, in K", "methods_and_checks": ["Our own mean-field simulations of thermal ALD on one face of the film, every 25 °C from 50 to 650 °C, with rate constants from plane-wave DFT: rev-vdW-DF2's structures and vibrations, and each functional's single points. Doses are 10 Pa of the precursor for 2 s and 100 Pa of each co-reactant for 10 s. optB88-vdW is close kin to rev-vdW-DF2, and RPBE has no dispersion, which can give a molecule a false barrier to landing. The model has only the film's own surface and buries free carbon only where a quantity says so, so it can miss the decomposition that ends a real window. It assumes that by-products never return, so that an uphill cycle can run, that a dose of Si or B limits itself, and that just one layer of a compound film can react in a cycle, and mixes freely. It also assumes that H and a co-reactant's own species don't crowd the precursor's, though in DFT's layers they do. Many windows rest on that, so a note gives rev-vdW-DF2's value with shared crowding where it differs. Each cycle has its own list of steps, whose choice can change a carbon-bearing precursor's growth hundreds of times, and decide whether there is any. A full layer can jam, since a step's products need their whole size in it, which can give a false lack of growth. Growth can be very sensitive to those sizes: making one residue 7% smaller cut one cycle's a hundredfold, and giving fragments that differ only in H their own sizes, in place of one, moved some onsets by over 200 K, in several functionals alike. Growth counts as the film's where it's near its composition, the precursor doesn't go on depositing with its residues, and no one foreign solid stays favoured, with over one atom a nm² of its foreign elements on the face, through all the doses (in unlimited growth, the precursor's) of the last cycle, or of most of the last ones where they swing. One usually is after some dose, so a real film may be impure. Growth doesn't count as self-limited where a longer dose of the precursor, or of a co-reactant with Al or Zn, was found to raise the deposit steeply, to several layers. All four functionals put every checked deposition from a halide, a carbonyl or RuO4 too far uphill, by about half of its enthalpy's mean size, so a lack of growth, or etching, may be false even where they agree. This model missed our pass mark against published processes (70% of each outcome right, and temperatures within 50 K, better than guessing their median and 75% in order). So did an earlier version, whose cases guided its changes. It ran at its own doses, on flat faces, and is fitted to no case, but wasn't built blind to any. Growth counted, self-limited or not, at any temperature that the paper tried, unless one foreign solid stayed favoured. The figures are rev-vdW-DF2's. Its new cases are too few for a pass. Of 6 processes that grew the metal, it grew it in 3, but all of those are just old cases with one more dose. In 6 that grew an oxide or a nitride, it grew no metal, but nothing else either. For 7 precursors, its temperatures of decomposition were a mean 219 K from the published ones (42% of the absolute temperature; +162 K with its sign), or 120 K (23%; +40 K) if their carbon can become graphite, against 85 K for guessing their median. Many of the published ones are only upper bounds, and one is disputed. On the old cases, which are no test of the changes, it grew the metal in 19 of the 24 that did (RPBE in 4, and rev-vdW-DF2 in 2 if every adsorbate crowds every other), and wrongly in 3 of the 11 that didn't. It was off by 78 K (16%; +58 K) in 18 lowest reported temperatures of growth, against 47 K for guessing, and by 267 K (50%; +255 K) in 8 of decomposition, or 126 K (24%; +37 K) with graphite, against 86 K. Temperatures outside 50 to 650 °C count as those ends, and without graphite 9 of the 15 precursors didn't decompose below 650 °C. Most of the processes that grew the metal burn the ligands of Ru, Rh or Ir, and none confirms the model's growth from a chloride, or of a silicide or an aluminide. The model also missed our pass mark on published processes for Co, Cu, Ni, Pt, W and four nitrides, with no silicide or aluminide among them. They were listed beforehand, but the model was then changed after runs on closely related cycles, and a few weren't calculated. In rev-vdW-DF2 it grew the metal in 13 of 15 that did (7 if every adsorbate crowds every other, and 4 in RPBE), though two of those were only a Cu precursor's own decomposition. The count stayed at 13 until more of nitrogen's steps were added, which made it 14, but that came after these results had been seen, so the gain is no test. It grew the metal in just 2 of 12 more that had been set aside as poorer tests. It grew a conducting nitride in 2 of 10 that did, and only from 450 °C. Of 28 that gave an oxide, another nitride or nothing, it wrongly grew the conductor in 11 (4 with that crowding), and nothing in 14. With O₂ or O₃ as the only co-reactant, all 12 processes of Co, Cu, Ni and W really gave oxides, but it gave the metal in 7. It was off by a mean 122 K (23% of the absolute temperature; +89 K with its sign) in 11 lowest reported temperatures of growth, most of all on the nitrides, against 79 K for guessing their median. In 11 temperatures of decomposition, many only bounds and none on Cu or Ni, it was off by 264 K (51%; +264 K), or 135 K (26%; +84 K) with graphite, against 66 K. Those figures count as 650 °C the 2 that didn't grow below that, and the 7 that didn't decompose (1 with graphite)."], "members": [{"member": "Mo(110)", "note": "The precursor's carbon has no sink in the model's main runs, so any that stays shuts the face, and limits the growth by assumption. A lack of deposition by the precursor alone, or a window's upper end, is therefore no sign that it's stable. In the other limit, if its carbon can also become graphite with no barrier, which may be too easy, the precursor alone first goes on depositing at 125 °C in rev-vdW-DF2. Only bare C atoms and chains become graphite, so any other fragments can jam the face, and delay that by over 100 K. Near or below the simulated amounts of O*, DFT's layers rebuild the face or react, so their saturation is unsure, and a real face may go on reacting.", "rev-vdW-DF2": 473.0, "r²SCAN+rVV10": 523.0, "optB88-vdW": 448.0, "RPBE": 398.0}, {"member": "Mo(111)", "note": "At 175 to 200 °C in RPBE the deposit rises in step with the precursor's dose, though the precursor alone deposits almost nothing. That run has only the shared steps, and may crowd the precursor's own O, N or Si differently, so either result may be false. The precursor's carbon has no sink in the model's main runs, so any that stays shuts the face, and limits the growth by assumption. A lack of deposition by the precursor alone, or a window's upper end, is therefore no sign that it's stable. In the other limit, if its carbon can also become graphite with no barrier, which may be too easy, the precursor alone first goes on depositing at 100 °C in rev-vdW-DF2. Only bare C atoms and chains become graphite, so any other fragments can jam the face, and delay that by over 100 K. In r²SCAN+rVV10 the equations couldn't be integrated at some temperatures up to 400 °C, which count as giving no growth. Near or below the simulated amounts of O*, DFT's layers rebuild the face or react, so their saturation is unsure, and a real face may go on reacting.", "rev-vdW-DF2": 373.0, "r²SCAN+rVV10": 373.0, "optB88-vdW": 373.0, "RPBE": 398.0}, {"member": "Mo(321)", "note": "Perhaps lower in RPBE. In the model all sites are alike, and each fragment and top has the best place that was found, so on this face every site can act as the step's edge, and the terraces have no paths of their own. The precursor's carbon has no sink in the model's main runs, so any that stays shuts the face, and limits the growth by assumption. A lack of deposition by the precursor alone, or a window's upper end, is therefore no sign that it's stable. In the other limit, if its carbon can also become graphite with no barrier, which may be too easy, the precursor alone first goes on depositing at 100 °C in rev-vdW-DF2. Only bare C atoms and chains become graphite, so any other fragments can jam the face, and delay that by over 100 K. Near or below the simulated amounts of C* and O*, DFT's layers rebuild the face or react, so their saturation is unsure, and a real face may go on reacting.", "rev-vdW-DF2": 348.0, "r²SCAN+rVV10": 373.0, "optB88-vdW": 348.0, "RPBE": 323.0}], "agreement": {"margin": 25.0, "all methods but RPBE": {"on_each_member's_sign": {"agree": 3, "disagree": 0}, "on_each_pair's_order": {"agree": 2, "disagree": 0, "too_close_to_tell": 1}}, "all methods": {"on_each_member's_sign": {"agree": 3, "disagree": 0}, "on_each_pair's_order": {"agree": 1, "disagree": 0, "too_close_to_tell": 2}}, "r²SCAN+rVV10 against rev-vdW-DF2": {"on_each_member's_sign": {"agree": 3, "disagree": 0}, "on_each_pair's_order": {"agree": 2, "disagree": 0, "too_close_to_tell": 1}, "mean_difference": 25.0, "mean_absolute_difference_as_percent_of_the_mean_size": 6.3, "mean_absolute_difference_in_changes_between_members_as_percent_of_their_mean_size": 40.0}, "optB88-vdW against rev-vdW-DF2": {"on_each_member's_sign": {"agree": 3, "disagree": 0}, "on_each_pair's_order": {"agree": 2, "disagree": 0, "too_close_to_tell": 1}, "mean_difference": -8.33, "mean_absolute_difference_as_percent_of_the_mean_size": 2.1, "mean_absolute_difference_in_changes_between_members_as_percent_of_their_mean_size": 20.0}, "RPBE against rev-vdW-DF2": {"on_each_member's_sign": {"agree": 3, "disagree": 0}, "on_each_pair's_order": {"agree": 1, "disagree": 0, "too_close_to_tell": 2}, "mean_difference": -25.0, "mean_absolute_difference_as_percent_of_the_mean_size": 10.5, "mean_absolute_difference_in_changes_between_members_as_percent_of_their_mean_size": 80.0}}}, {"quantity": "the lowest temperature at which the precursor by itself goes on depositing if its carbon can also become graphite with no barrier, in K", "methods_and_checks": ["Our own mean-field simulations of thermal ALD on one face of the film, every 25 °C from 50 to 650 °C, with rate constants from plane-wave DFT: rev-vdW-DF2's structures and vibrations, and each functional's single points. Doses are 10 Pa of the precursor for 2 s and 100 Pa of each co-reactant for 10 s. optB88-vdW is close kin to rev-vdW-DF2, and RPBE has no dispersion, which can give a molecule a false barrier to landing. The model has only the film's own surface and buries free carbon only where a quantity says so, so it can miss the decomposition that ends a real window. It assumes that by-products never return, so that an uphill cycle can run, that a dose of Si or B limits itself, and that just one layer of a compound film can react in a cycle, and mixes freely. It also assumes that H and a co-reactant's own species don't crowd the precursor's, though in DFT's layers they do. Many windows rest on that, so a note gives rev-vdW-DF2's value with shared crowding where it differs. Each cycle has its own list of steps, whose choice can change a carbon-bearing precursor's growth hundreds of times, and decide whether there is any. A full layer can jam, since a step's products need their whole size in it, which can give a false lack of growth. Growth can be very sensitive to those sizes: making one residue 7% smaller cut one cycle's a hundredfold, and giving fragments that differ only in H their own sizes, in place of one, moved some onsets by over 200 K, in several functionals alike. Growth counts as the film's where it's near its composition, the precursor doesn't go on depositing with its residues, and no one foreign solid stays favoured, with over one atom a nm² of its foreign elements on the face, through all the doses (in unlimited growth, the precursor's) of the last cycle, or of most of the last ones where they swing. One usually is after some dose, so a real film may be impure. Growth doesn't count as self-limited where a longer dose of the precursor, or of a co-reactant with Al or Zn, was found to raise the deposit steeply, to several layers. All four functionals put every checked deposition from a halide, a carbonyl or RuO4 too far uphill, by about half of its enthalpy's mean size, so a lack of growth, or etching, may be false even where they agree. This model missed our pass mark against published processes (70% of each outcome right, and temperatures within 50 K, better than guessing their median and 75% in order). So did an earlier version, whose cases guided its changes. It ran at its own doses, on flat faces, and is fitted to no case, but wasn't built blind to any. Growth counted, self-limited or not, at any temperature that the paper tried, unless one foreign solid stayed favoured. The figures are rev-vdW-DF2's. Its new cases are too few for a pass. Of 6 processes that grew the metal, it grew it in 3, but all of those are just old cases with one more dose. In 6 that grew an oxide or a nitride, it grew no metal, but nothing else either. For 7 precursors, its temperatures of decomposition were a mean 219 K from the published ones (42% of the absolute temperature; +162 K with its sign), or 120 K (23%; +40 K) if their carbon can become graphite, against 85 K for guessing their median. Many of the published ones are only upper bounds, and one is disputed. On the old cases, which are no test of the changes, it grew the metal in 19 of the 24 that did (RPBE in 4, and rev-vdW-DF2 in 2 if every adsorbate crowds every other), and wrongly in 3 of the 11 that didn't. It was off by 78 K (16%; +58 K) in 18 lowest reported temperatures of growth, against 47 K for guessing, and by 267 K (50%; +255 K) in 8 of decomposition, or 126 K (24%; +37 K) with graphite, against 86 K. Temperatures outside 50 to 650 °C count as those ends, and without graphite 9 of the 15 precursors didn't decompose below 650 °C. Most of the processes that grew the metal burn the ligands of Ru, Rh or Ir, and none confirms the model's growth from a chloride, or of a silicide or an aluminide. The model also missed our pass mark on published processes for Co, Cu, Ni, Pt, W and four nitrides, with no silicide or aluminide among them. They were listed beforehand, but the model was then changed after runs on closely related cycles, and a few weren't calculated. In rev-vdW-DF2 it grew the metal in 13 of 15 that did (7 if every adsorbate crowds every other, and 4 in RPBE), though two of those were only a Cu precursor's own decomposition. The count stayed at 13 until more of nitrogen's steps were added, which made it 14, but that came after these results had been seen, so the gain is no test. It grew the metal in just 2 of 12 more that had been set aside as poorer tests. It grew a conducting nitride in 2 of 10 that did, and only from 450 °C. Of 28 that gave an oxide, another nitride or nothing, it wrongly grew the conductor in 11 (4 with that crowding), and nothing in 14. With O₂ or O₃ as the only co-reactant, all 12 processes of Co, Cu, Ni and W really gave oxides, but it gave the metal in 7. It was off by a mean 122 K (23% of the absolute temperature; +89 K with its sign) in 11 lowest reported temperatures of growth, most of all on the nitrides, against 79 K for guessing their median. In 11 temperatures of decomposition, many only bounds and none on Cu or Ni, it was off by 264 K (51%; +264 K), or 135 K (26%; +84 K) with graphite, against 66 K. Those figures count as 650 °C the 2 that didn't grow below that, and the 7 that didn't decompose (1 with graphite)."], "members": [{"member": "Mo(110)", "note": "Perhaps lower in RPBE. The precursor's carbon has no sink in the model's main runs, so any that stays shuts the face, and limits the growth by assumption. A lack of deposition by the precursor alone, or a window's upper end, is therefore no sign that it's stable. In the other limit, if its carbon can also become graphite with no barrier, which may be too easy, the precursor alone first goes on depositing at 125 °C in rev-vdW-DF2. Only bare C atoms and chains become graphite, so any other fragments can jam the face, and delay that by over 100 K. Near or below the simulated amounts of O*, DFT's layers rebuild the face or react, so their saturation is unsure, and a real face may go on reacting.", "rev-vdW-DF2": 398.0, "r²SCAN+rVV10": 423.0, "optB88-vdW": 398.0, "RPBE": 323.0}, {"member": "Mo(111)", "note": "At 175 to 200 °C in RPBE the deposit rises in step with the precursor's dose, though the precursor alone deposits almost nothing. That run has only the shared steps, and may crowd the precursor's own O, N or Si differently, so either result may be false. The precursor's carbon has no sink in the model's main runs, so any that stays shuts the face, and limits the growth by assumption. A lack of deposition by the precursor alone, or a window's upper end, is therefore no sign that it's stable. In the other limit, if its carbon can also become graphite with no barrier, which may be too easy, the precursor alone first goes on depositing at 100 °C in rev-vdW-DF2. Only bare C atoms and chains become graphite, so any other fragments can jam the face, and delay that by over 100 K. In r²SCAN+rVV10 the equations couldn't be integrated at some temperatures up to 400 °C, which count as giving no growth. Near or below the simulated amounts of O*, DFT's layers rebuild the face or react, so their saturation is unsure, and a real face may go on reacting.", "rev-vdW-DF2": 373.0, "r²SCAN+rVV10": 373.0, "optB88-vdW": 373.0, "RPBE": 498.0}, {"member": "Mo(321)", "note": "Perhaps lower in RPBE. In the model all sites are alike, and each fragment and top has the best place that was found, so on this face every site can act as the step's edge, and the terraces have no paths of their own. The precursor's carbon has no sink in the model's main runs, so any that stays shuts the face, and limits the growth by assumption. A lack of deposition by the precursor alone, or a window's upper end, is therefore no sign that it's stable. In the other limit, if its carbon can also become graphite with no barrier, which may be too easy, the precursor alone first goes on depositing at 100 °C in rev-vdW-DF2. Only bare C atoms and chains become graphite, so any other fragments can jam the face, and delay that by over 100 K. Near or below the simulated amounts of C* and O*, DFT's layers rebuild the face or react, so their saturation is unsure, and a real face may go on reacting.", "rev-vdW-DF2": 373.0, "r²SCAN+rVV10": 423.0, "optB88-vdW": 373.0, "RPBE": 323.0}], "agreement": {"margin": 25.0, "all methods but RPBE": {"on_each_member's_sign": {"agree": 3, "disagree": 0}, "on_each_pair's_order": {"agree": 0, "disagree": 0, "too_close_to_tell": 3}}, "all methods": {"on_each_member's_sign": {"agree": 3, "disagree": 0}, "on_each_pair's_order": {"agree": 0, "disagree": 2, "too_close_to_tell": 1}}, "r²SCAN+rVV10 against rev-vdW-DF2": {"on_each_member's_sign": {"agree": 3, "disagree": 0}, "on_each_pair's_order": {"agree": 0, "disagree": 0, "too_close_to_tell": 3}, "mean_difference": 25.0, "mean_absolute_difference_as_percent_of_the_mean_size": 6.6, "mean_absolute_difference_in_changes_between_members_as_percent_of_their_mean_size": null}, "optB88-vdW against rev-vdW-DF2": {"on_each_member's_sign": {"agree": 3, "disagree": 0}, "on_each_pair's_order": {"agree": 0, "disagree": 0, "too_close_to_tell": 3}, "mean_difference": 0.0, "mean_absolute_difference_as_percent_of_the_mean_size": 0.0, "mean_absolute_difference_in_changes_between_members_as_percent_of_their_mean_size": null}, "RPBE against rev-vdW-DF2": {"on_each_member's_sign": {"agree": 3, "disagree": 0}, "on_each_pair's_order": {"agree": 0, "disagree": 0, "too_close_to_tell": 3}, "mean_difference": 0.0, "mean_absolute_difference_as_percent_of_the_mean_size": 21.9, "mean_absolute_difference_in_changes_between_members_as_percent_of_their_mean_size": null}}}, {"quantity": "the width of the film's window of self-limited growth up to 400 °C, in K (25 for each temperature in it)", "methods_and_checks": ["Our own mean-field simulations of thermal ALD on one face of the film, every 25 °C from 50 to 650 °C, with rate constants from plane-wave DFT: rev-vdW-DF2's structures and vibrations, and each functional's single points. Doses are 10 Pa of the precursor for 2 s and 100 Pa of each co-reactant for 10 s. optB88-vdW is close kin to rev-vdW-DF2, and RPBE has no dispersion, which can give a molecule a false barrier to landing. The model has only the film's own surface and buries free carbon only where a quantity says so, so it can miss the decomposition that ends a real window. It assumes that by-products never return, so that an uphill cycle can run, that a dose of Si or B limits itself, and that just one layer of a compound film can react in a cycle, and mixes freely. It also assumes that H and a co-reactant's own species don't crowd the precursor's, though in DFT's layers they do. Many windows rest on that, so a note gives rev-vdW-DF2's value with shared crowding where it differs. Each cycle has its own list of steps, whose choice can change a carbon-bearing precursor's growth hundreds of times, and decide whether there is any. A full layer can jam, since a step's products need their whole size in it, which can give a false lack of growth. Growth can be very sensitive to those sizes: making one residue 7% smaller cut one cycle's a hundredfold, and giving fragments that differ only in H their own sizes, in place of one, moved some onsets by over 200 K, in several functionals alike. Growth counts as the film's where it's near its composition, the precursor doesn't go on depositing with its residues, and no one foreign solid stays favoured, with over one atom a nm² of its foreign elements on the face, through all the doses (in unlimited growth, the precursor's) of the last cycle, or of most of the last ones where they swing. One usually is after some dose, so a real film may be impure. Growth doesn't count as self-limited where a longer dose of the precursor, or of a co-reactant with Al or Zn, was found to raise the deposit steeply, to several layers. All four functionals put every checked deposition from a halide, a carbonyl or RuO4 too far uphill, by about half of its enthalpy's mean size, so a lack of growth, or etching, may be false even where they agree. This model missed our pass mark against published processes (70% of each outcome right, and temperatures within 50 K, better than guessing their median and 75% in order). So did an earlier version, whose cases guided its changes. It ran at its own doses, on flat faces, and is fitted to no case, but wasn't built blind to any. Growth counted, self-limited or not, at any temperature that the paper tried, unless one foreign solid stayed favoured. The figures are rev-vdW-DF2's. Its new cases are too few for a pass. Of 6 processes that grew the metal, it grew it in 3, but all of those are just old cases with one more dose. In 6 that grew an oxide or a nitride, it grew no metal, but nothing else either. For 7 precursors, its temperatures of decomposition were a mean 219 K from the published ones (42% of the absolute temperature; +162 K with its sign), or 120 K (23%; +40 K) if their carbon can become graphite, against 85 K for guessing their median. Many of the published ones are only upper bounds, and one is disputed. On the old cases, which are no test of the changes, it grew the metal in 19 of the 24 that did (RPBE in 4, and rev-vdW-DF2 in 2 if every adsorbate crowds every other), and wrongly in 3 of the 11 that didn't. It was off by 78 K (16%; +58 K) in 18 lowest reported temperatures of growth, against 47 K for guessing, and by 267 K (50%; +255 K) in 8 of decomposition, or 126 K (24%; +37 K) with graphite, against 86 K. Temperatures outside 50 to 650 °C count as those ends, and without graphite 9 of the 15 precursors didn't decompose below 650 °C. Most of the processes that grew the metal burn the ligands of Ru, Rh or Ir, and none confirms the model's growth from a chloride, or of a silicide or an aluminide. The model also missed our pass mark on published processes for Co, Cu, Ni, Pt, W and four nitrides, with no silicide or aluminide among them. They were listed beforehand, but the model was then changed after runs on closely related cycles, and a few weren't calculated. In rev-vdW-DF2 it grew the metal in 13 of 15 that did (7 if every adsorbate crowds every other, and 4 in RPBE), though two of those were only a Cu precursor's own decomposition. The count stayed at 13 until more of nitrogen's steps were added, which made it 14, but that came after these results had been seen, so the gain is no test. It grew the metal in just 2 of 12 more that had been set aside as poorer tests. It grew a conducting nitride in 2 of 10 that did, and only from 450 °C. Of 28 that gave an oxide, another nitride or nothing, it wrongly grew the conductor in 11 (4 with that crowding), and nothing in 14. With O₂ or O₃ as the only co-reactant, all 12 processes of Co, Cu, Ni and W really gave oxides, but it gave the metal in 7. It was off by a mean 122 K (23% of the absolute temperature; +89 K with its sign) in 11 lowest reported temperatures of growth, most of all on the nitrides, against 79 K for guessing their median. In 11 temperatures of decomposition, many only bounds and none on Cu or Ni, it was off by 264 K (51%; +264 K), or 135 K (26%; +84 K) with graphite, against 66 K. Those figures count as 650 °C the 2 that didn't grow below that, and the 7 that didn't decompose (1 with graphite)."], "members": [{"member": "Mo(110)", "note": "With O2 or O3 alone, all 12 checked published processes of Co, Cu, Ni and W gave oxides, which can't grow in these cycles, so the growth of metallic Mo is probably false. The precursor's carbon has no sink in the model's main runs, so any that stays shuts the face, and limits the growth by assumption. A lack of deposition by the precursor alone, or a window's upper end, is therefore no sign that it's stable. In the other limit, if its carbon can also become graphite with no barrier, which may be too easy, the precursor alone first goes on depositing at 125 °C in rev-vdW-DF2. Only bare C atoms and chains become graphite, so any other fragments can jam the face, and delay that by over 100 K. Near or below the simulated amounts of O*, DFT's layers rebuild the face or react, so their saturation is unsure, and a real face may go on reacting.", "rev-vdW-DF2": 0.0, "r²SCAN+rVV10": 0.0, "optB88-vdW": 0.0, "RPBE": 0.0}, {"member": "Mo(111)", "note": "With O2 or O3 alone, all 12 checked published processes of Co, Cu, Ni and W gave oxides, which can't grow in these cycles, so the growth of metallic Mo is probably false. At 175 to 200 °C in RPBE the deposit rises in step with the precursor's dose, though the precursor alone deposits almost nothing. That run has only the shared steps, and may crowd the precursor's own O, N or Si differently, so either result may be false. The precursor's carbon has no sink in the model's main runs, so any that stays shuts the face, and limits the growth by assumption. A lack of deposition by the precursor alone, or a window's upper end, is therefore no sign that it's stable. In the other limit, if its carbon can also become graphite with no barrier, which may be too easy, the precursor alone first goes on depositing at 100 °C in rev-vdW-DF2. Only bare C atoms and chains become graphite, so any other fragments can jam the face, and delay that by over 100 K. In r²SCAN+rVV10 the equations couldn't be integrated at some temperatures up to 400 °C, which count as giving no growth. MoO3 leaves as fast as its vapour pressure in the model allows at 625 to 650 °C in rev-vdW-DF2; 300 to 375 °C in RPBE. That rate is an upper bound, and the pressure can be several powers of ten off, so any etching, onset or end of growth there is unsure. Near or below the simulated amounts of O*, DFT's layers rebuild the face or react, so their saturation is unsure, and a real face may go on reacting.", "rev-vdW-DF2": 0.0, "r²SCAN+rVV10": 0.0, "optB88-vdW": 0.0, "RPBE": 0.0}, {"member": "Mo(321)", "note": "With O2 or O3 alone, all 12 checked published processes of Co, Cu, Ni and W gave oxides, which can't grow in these cycles, so the growth of metallic Mo is probably false. In the model all sites are alike, and each fragment and top has the best place that was found, so on this face every site can act as the step's edge, and the terraces have no paths of their own. The precursor's carbon has no sink in the model's main runs, so any that stays shuts the face, and limits the growth by assumption. A lack of deposition by the precursor alone, or a window's upper end, is therefore no sign that it's stable. In the other limit, if its carbon can also become graphite with no barrier, which may be too easy, the precursor alone first goes on depositing at 100 °C in rev-vdW-DF2. Only bare C atoms and chains become graphite, so any other fragments can jam the face, and delay that by over 100 K. MoO3 leaves as fast as its vapour pressure in the model allows at 300 to 375 °C in RPBE. That rate is an upper bound, and the pressure can be several powers of ten off, so any etching, onset or end of growth there is unsure. Near or below the simulated amounts of C* and O*, DFT's layers rebuild the face or react, so their saturation is unsure, and a real face may go on reacting.", "rev-vdW-DF2": 0.0, "r²SCAN+rVV10": 0.0, "optB88-vdW": 0.0, "RPBE": 0.0}], "agreement": {"margin": 25.0, "all methods but RPBE": {"on_each_member's_sign": {"agree": 0, "disagree": 0, "too_close_to_tell": 3}, "on_each_pair's_order": {"agree": 0, "disagree": 0, "too_close_to_tell": 3}}, "all methods": {"on_each_member's_sign": {"agree": 0, "disagree": 0, "too_close_to_tell": 3}, "on_each_pair's_order": {"agree": 0, "disagree": 0, "too_close_to_tell": 3}}, "r²SCAN+rVV10 against rev-vdW-DF2": {"on_each_member's_sign": {"agree": 0, "disagree": 0, "too_close_to_tell": 3}, "on_each_pair's_order": {"agree": 0, "disagree": 0, "too_close_to_tell": 3}, "mean_difference": 0.0, "mean_absolute_difference_as_percent_of_the_mean_size": null, "mean_absolute_difference_in_changes_between_members_as_percent_of_their_mean_size": null}, "optB88-vdW against rev-vdW-DF2": {"on_each_member's_sign": {"agree": 0, "disagree": 0, "too_close_to_tell": 3}, "on_each_pair's_order": {"agree": 0, "disagree": 0, "too_close_to_tell": 3}, "mean_difference": 0.0, "mean_absolute_difference_as_percent_of_the_mean_size": null, "mean_absolute_difference_in_changes_between_members_as_percent_of_their_mean_size": null}, "RPBE against rev-vdW-DF2": {"on_each_member's_sign": {"agree": 0, "disagree": 0, "too_close_to_tell": 3}, "on_each_pair's_order": {"agree": 0, "disagree": 0, "too_close_to_tell": 3}, "mean_difference": 0.0, "mean_absolute_difference_as_percent_of_the_mean_size": null, "mean_absolute_difference_in_changes_between_members_as_percent_of_their_mean_size": null}}}]}